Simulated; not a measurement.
{"series": "Pt clusters on θ-TaN(0001), with a full layer of NH in the places of the next N", "what_changes": "the number of atoms", "about": "These values are gathered from the members' own records, and the series may have further members that aren't given here. A pair of members is compared in the methods that have both. The methods disagree on it if two put it in opposite orders, each by more than any stated margin, and it's otherwise too close to tell if one is within that margin. Signs are counted likewise. A percentage is null where the mean size is within the margin. Agreement between methods doesn't show that they're right.", "quantities": [{"quantity": "heaped less flat, for the whole cluster (positive if flat is lower), in eV", "methods_and_checks": ["Slab DFT in our DFT code, on the lowest flat and heaped clusters that a search with learned potentials and DFT found. Each semilocal method relaxed those, and any hybrid's or VASP's values are single points. A positive binding is a gain. One that breaks or much stretches a bond of the slab counts as reacted, and is used only where no other was found, or where most clusters react. A cluster is heaped if an atom sits on top of others, or stands over 1.2 Å above one and clearly further from the slab, so an upright one counts. Any other is called flat, and can be tilted, puckered or even three-dimensional. Either may be a saddle. This method missed our own marks against measurements. In r²SCAN+rVV10, dimers' binding on metals had a median error of 47% (0.09 eV; always guessing the measured median gives 34%), too strong in 6 of 14, with the right sign in 10 of 11 changes over 0.1 eV. Lone atoms' binding, nearly all on metals, had a median error of 26% (0.53 eV; always guessing the measured median gives 15%), too strong in 21 of 26, with the right sign in 48 of 62 changes over 0.1 eV. Whether the flat cluster of six is the lower gave the observed wetting in 50 of 59 pairs, and wrongly said 'wets' in 9 and 'does not wet' in 0, while guessing that metals alone are wetted gets 50. No nitride, silica or passivated face was among these. The search can miss a form's lowest cluster, and the slab, its mesh or a sheet's cell can be too small. A search of twice the effort from another seed, on 25 random pairs whose surface mostly stays intact, ended over 0.1 eV lower for 8 of 129 structures and as much higher for 1 (by at most 1.2 eV, or 11% of that one's binding against free atoms). It found 6 forms that the first hadn't, and missed 3. With a denser mesh (and a metal one layer thicker) or a wider sheet, the binding per atom of 12 clusters of four against free atoms moved by at most 0.09 eV (2%). Heaped less flat moved by at most 0.11 eV (10% of its mean size), but for one case whose new search missed the lowest heap, by 2.0 eV."], "members": [{"member": "2 atoms", "note": "A reacted structure lies 1.5 eV lower in PBEsol. Its own record lists doubts.", "PBEsol": -0.75}, {"member": "3 atoms", "note": "A reacted structure lies 1.9 eV lower in PBEsol. Its own record lists doubts.", "PBEsol": -1.3, "r²SCAN+rVV10": -1.34, "RPBE": -0.85}]}, {"quantity": "binding of the last atom, against a lone adatom, in eV", "methods_and_checks": ["Slab DFT in our DFT code, on the lowest flat and heaped clusters that a search with learned potentials and DFT found. Each semilocal method relaxed those, and any hybrid's or VASP's values are single points. A positive binding is a gain. One that breaks or much stretches a bond of the slab counts as reacted, and is used only where no other was found, or where most clusters react. A cluster is heaped if an atom sits on top of others, or stands over 1.2 Å above one and clearly further from the slab, so an upright one counts. Any other is called flat, and can be tilted, puckered or even three-dimensional. Either may be a saddle. This method missed our own marks against measurements. In r²SCAN+rVV10, dimers' binding on metals had a median error of 47% (0.09 eV; always guessing the measured median gives 34%), too strong in 6 of 14, with the right sign in 10 of 11 changes over 0.1 eV. Lone atoms' binding, nearly all on metals, had a median error of 26% (0.53 eV; always guessing the measured median gives 15%), too strong in 21 of 26, with the right sign in 48 of 62 changes over 0.1 eV. Whether the flat cluster of six is the lower gave the observed wetting in 50 of 59 pairs, and wrongly said 'wets' in 9 and 'does not wet' in 0, while guessing that metals alone are wetted gets 50. No nitride, silica or passivated face was among these. The search can miss a form's lowest cluster, and the slab, its mesh or a sheet's cell can be too small. A search of twice the effort from another seed, on 25 random pairs whose surface mostly stays intact, ended over 0.1 eV lower for 8 of 129 structures and as much higher for 1 (by at most 1.2 eV, or 11% of that one's binding against free atoms). It found 6 forms that the first hadn't, and missed 3. With a denser mesh (and a metal one layer thicker) or a wider sheet, the binding per atom of 12 clusters of four against free atoms moved by at most 0.09 eV (2%). Heaped less flat moved by at most 0.11 eV (10% of its mean size), but for one case whose new search missed the lowest heap, by 2.0 eV."], "members": [{"member": "2 atoms", "note": "A reacted structure lies 1.5 eV lower in PBEsol. Its own record lists doubts.", "PBEsol": 1.93, "r²SCAN+rVV10": 1.81}, {"member": "3 atoms", "note": "A reacted structure lies 1.9 eV lower in PBEsol. Its own record lists doubts.", "PBEsol": 2.26, "r²SCAN+rVV10": 2.39}, {"member": "4 atoms", "note": "A reacted structure lies 2.5 eV lower in PBEsol. Its own record lists doubts.", "PBEsol": 2.19, "r²SCAN+rVV10": 2.08, "RPBE": 1.39}, {"member": "5 atoms", "note": "A reacted structure lies 2.2 eV lower in PBEsol. Its own record lists doubts.", "PBEsol": 2.76, "r²SCAN+rVV10": 2.72, "RPBE": 3.04}, {"member": "6 atoms", "note": "A reacted structure lies 1.9 eV lower in PBEsol. Its own record lists doubts.", "PBEsol": 2.2, "r²SCAN+rVV10": 2.33, "RPBE": 2.34}], "agreement": {"margin": 0.05, "all methods": {"on_each_member's_sign": {"agree": 5, "disagree": 0}, "on_each_pair's_order": {"agree": 9, "disagree": 0, "too_close_to_tell": 1}}, "r²SCAN+rVV10 against PBEsol": {"on_each_member's_sign": {"agree": 5, "disagree": 0}, "on_each_pair's_order": {"agree": 9, "disagree": 0, "too_close_to_tell": 1}, "mean_difference": -0.002, "mean_absolute_difference_as_percent_of_the_mean_size": 4.7, "mean_absolute_difference_in_changes_between_members_as_percent_of_their_mean_size": 42.8}, "RPBE against PBEsol": {"on_each_member's_sign": {"agree": 3, "disagree": 0}, "on_each_pair's_order": {"agree": 2, "disagree": 0, "too_close_to_tell": 1}, "mean_difference": -0.127, "mean_absolute_difference_as_percent_of_the_mean_size": 17.1, "mean_absolute_difference_in_changes_between_members_as_percent_of_their_mean_size": 189.5}}}, {"quantity": "energy per atom over the bulk metal, in eV", "methods_and_checks": ["Slab DFT in our DFT code, on the lowest flat and heaped clusters that a search with learned potentials and DFT found. Each semilocal method relaxed those, and any hybrid's or VASP's values are single points. A positive binding is a gain. One that breaks or much stretches a bond of the slab counts as reacted, and is used only where no other was found, or where most clusters react. A cluster is heaped if an atom sits on top of others, or stands over 1.2 Å above one and clearly further from the slab, so an upright one counts. Any other is called flat, and can be tilted, puckered or even three-dimensional. Either may be a saddle. This method missed our own marks against measurements. In r²SCAN+rVV10, dimers' binding on metals had a median error of 47% (0.09 eV; always guessing the measured median gives 34%), too strong in 6 of 14, with the right sign in 10 of 11 changes over 0.1 eV. Lone atoms' binding, nearly all on metals, had a median error of 26% (0.53 eV; always guessing the measured median gives 15%), too strong in 21 of 26, with the right sign in 48 of 62 changes over 0.1 eV. Whether the flat cluster of six is the lower gave the observed wetting in 50 of 59 pairs, and wrongly said 'wets' in 9 and 'does not wet' in 0, while guessing that metals alone are wetted gets 50. No nitride, silica or passivated face was among these. The search can miss a form's lowest cluster, and the slab, its mesh or a sheet's cell can be too small. A search of twice the effort from another seed, on 25 random pairs whose surface mostly stays intact, ended over 0.1 eV lower for 8 of 129 structures and as much higher for 1 (by at most 1.2 eV, or 11% of that one's binding against free atoms). It found 6 forms that the first hadn't, and missed 3. With a denser mesh (and a metal one layer thicker) or a wider sheet, the binding per atom of 12 clusters of four against free atoms moved by at most 0.09 eV (2%). Heaped less flat moved by at most 0.11 eV (10% of its mean size), but for one case whose new search missed the lowest heap, by 2.0 eV."], "members": [{"member": "2 atoms", "note": "A reacted structure lies 1.5 eV lower in PBEsol. Its own record lists doubts.", "PBEsol": 3.17, "r²SCAN+rVV10": 3.21}, {"member": "3 atoms", "note": "A reacted structure lies 1.9 eV lower in PBEsol. Its own record lists doubts.", "PBEsol": 2.74, "r²SCAN+rVV10": 2.71, "RPBE": 2.16}, {"member": "4 atoms", "note": "A reacted structure lies 2.5 eV lower in PBEsol. Its own record lists doubts.", "PBEsol": 2.55, "r²SCAN+rVV10": 2.54, "RPBE": 2.19}, {"member": "5 atoms", "note": "A reacted structure lies 2.2 eV lower in PBEsol. Its own record lists doubts.", "PBEsol": 2.31, "r²SCAN+rVV10": 2.31, "RPBE": 1.88}, {"member": "6 atoms", "note": "A reacted structure lies 1.9 eV lower in PBEsol. Its own record lists doubts.", "PBEsol": 2.25, "r²SCAN+rVV10": 2.23, "RPBE": 1.79}], "agreement": {"margin": 0.04, "all methods": {"on_each_member's_sign": {"agree": 5, "disagree": 0}, "on_each_pair's_order": {"agree": 9, "disagree": 0, "too_close_to_tell": 1}}, "r²SCAN+rVV10 against PBEsol": {"on_each_member's_sign": {"agree": 5, "disagree": 0}, "on_each_pair's_order": {"agree": 10, "disagree": 0}, "mean_difference": -0.004, "mean_absolute_difference_as_percent_of_the_mean_size": 0.8, "mean_absolute_difference_in_changes_between_members_as_percent_of_their_mean_size": 7.0}, "RPBE against PBEsol": {"on_each_member's_sign": {"agree": 4, "disagree": 0}, "on_each_pair's_order": {"agree": 5, "disagree": 0, "too_close_to_tell": 1}, "mean_difference": -0.458, "mean_absolute_difference_as_percent_of_the_mean_size": 18.6, "mean_absolute_difference_in_changes_between_members_as_percent_of_their_mean_size": 40.4}}}]}